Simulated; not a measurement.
{"series": "Crystals of Co and F", "what_changes": "the composition, and with it the structure", "about": "These values are gathered from the members' own records, and the series may have further members that aren't given here. A pair of members is compared in the methods that have both. The methods disagree on it if two put it in opposite orders, each by more than any stated margin, and it's otherwise too close to tell if one is within that margin. Signs are counted likewise. A percentage is null where the mean size is within the margin. Agreement between methods doesn't show that they're right.", "quantities": [{"quantity": "the static energy of formation from the elements, in eV an atom", "methods_and_checks": ["Plane-wave PAW DFT, with no Hubbard U or spin–orbit coupling. rev-vdW-DF2 made the structures, and the other functionals are single points on those. Each energy had a search for lower electronic states, and is extrapolated to no smearing. optB88-vdW is close kin to rev-vdW-DF2, so their agreement shows little, and RPBE has no dispersion, which leaves layered and molecular crystals strained or unbound. F is counted from the free molecule. This sort of solid hasn't been checked against measurements here."], "members": [{"member": "CoF2 in P4_2/mnm (136)", "rev-vdW-DF2": -1.783, "r²SCAN+rVV10": -2.301, "optB88-vdW": -1.914, "RPBE": -1.683}, {"member": "CoF3 in R-3c (167)", "rev-vdW-DF2": -1.843, "r²SCAN+rVV10": -2.193, "optB88-vdW": -1.95, "RPBE": -1.592}], "agreement": {"margin": 0.01, "all methods": {"on_each_member's_sign": {"agree": 2, "disagree": 0}, "on_each_pair's_order": {"agree": 0, "disagree": 1}}, "r²SCAN+rVV10 against rev-vdW-DF2": {"on_each_member's_sign": {"agree": 2, "disagree": 0}, "on_each_pair's_order": {"agree": 0, "disagree": 1}, "mean_difference": -0.434, "mean_absolute_difference_as_percent_of_the_mean_size": 23.9, "mean_absolute_difference_in_changes_between_members_as_percent_of_their_mean_size": 280.0}, "optB88-vdW against rev-vdW-DF2": {"on_each_member's_sign": {"agree": 2, "disagree": 0}, "on_each_pair's_order": {"agree": 1, "disagree": 0}, "mean_difference": -0.119, "mean_absolute_difference_as_percent_of_the_mean_size": 6.6, "mean_absolute_difference_in_changes_between_members_as_percent_of_their_mean_size": 40.0}, "RPBE against rev-vdW-DF2": {"on_each_member's_sign": {"agree": 2, "disagree": 0}, "on_each_pair's_order": {"agree": 0, "disagree": 1}, "mean_difference": 0.175, "mean_absolute_difference_as_percent_of_the_mean_size": 9.7, "mean_absolute_difference_in_changes_between_members_as_percent_of_their_mean_size": 251.7}}}]}